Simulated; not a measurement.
{"material": "Cmcm TiSi₂(010) on P4₃2₁2 ZnP₂(001)", "family": "metals on semiconductors and insulators", "design": {"substrate": "ZnP2", "film": "TiSi2 Cmcm", "fit": 1}, "method": "One abrupt interface between two stoichiometric slabs in vacuum, at 0 K, with the film strained to the substrate. Indices are on the axes of each space group's standard setting. Each crystal was relaxed beforehand in r²SCAN+rVV10 in VASP. The learned potential PET-MAD ranked its faces and endings, and with D3 chose the arrangement, and but for magnetic metals and some other magnets set the film's thinning and inner displacements and each slab's far face, which DFT holds as they are. r²SCAN+rVV10 in our DFT code (PAW, 480 eV, dipole correction) relaxed up to 6 Å on each side of the interface, and the same atoms of each slab alone, for up to three pairs of endings. The values are those of the pair with the highest work of separation less the cost of its two cuts, which is the potential's less what the bare slabs gain in DFT. Band edges are those of the unstrained bulk crystals in HSE06, plus any spin–orbit shift from r²SCAN in VASP, lined up by the atoms' potentials in each slab's middle, and followed to the interface along any field there.", "check_against_measurements": {"summary": "The barriers were compared with published measurements on 249 pairs, whatever face was measured and with a pair's two barriers related by its measured gap, and were 0.45 eV off for electrons and 0.53 for holes (root mean square), with the largest misses on wide gaps. Their differences between two substrates under one metal beat predicting none, though for electrons only narrowly without the gaps of over 5 eV, but those between two metals on one substrate didn't: they were 0.44 eV off against 0.38, though 70% of those measured at 0.2 eV or more had the right sign. The works were compared with those of 62 pairs, mostly from liquid drops on ceramics or glass and then raised by 28% (the median by which the solid metals' calculated surface energies exceed their liquids' measured surface tensions), and were 0.76 J/m² too high on average, most of all on nitrides, SiC and diamond, and their differences were worse than predicting none (1.04 against 0.54 J/m²). The dipole is unchecked. Where two metals' barriers were calculated to differ by 0.65 eV or more, the measured difference was typically a third of that, so a ranking of metals is the calculation's, and may not hold in real contacts. The 25 electron barriers that were calculated at 0.6 eV or less, with 1.5 eV or more for holes, were 0.5 eV too low on average. About a fifth of the library was added after this comparison: most of its magnets, ordered alloys and semimetals, every crystal of over 24 atoms, and those with Pr, Nd or a noble gas. Eleven electron barriers with those metals, seven of them Cr's, were then 0.77 eV off, or 0.43 without Cr on BN, which was 2.2 eV too low. Three more were stopped unfinished.", "properties": {"electron barrier": {"bar": "missed, with an error in a change of substrate of 0.63 eV, against a bar of 0.40 and 1.31 for predicting no change", "least_change_taken_as_resolved": "0.65 eV"}, "hole barrier": {"bar": "missed, with an error in a change of substrate of 0.80 eV, against a bar of 0.40 and 1.71 for predicting no change", "least_change_taken_as_resolved": "0.8 eV"}}, "failed": {"a barrier's change between two metals on one substrate": "an error of 0.44 eV, against a bar of 0.40 and 0.38 for predicting no change", "work of separation": "an error in a change of 1.04 J/m², against a bar of 0.45 and 0.54 for predicting no change"}}, "known_limit": "Against measurements of liquid metals on crystals with a gap, this method's works of separation did worse than predicting no change. They are those of ideal, clean faces, and can be many times the measured ones, above all on diamond, SiC and nitrides.", "warnings": ["Nothing tests how far the two crystals would react in time, or whether this interface could be grown. Other faces, endings or oxygen contents can give very different values."], "substrate": {"formula": "ZnP2", "space_group": "P4_32_12", "lattice_lengths_A": [5.037, 5.037, 18.366], "face": "(001)", "cells_in_the_ending": 1, "outer_planes_before_relaxing": "ZnP, P₂ at 1.4 Å, ZnP at 2.7 Å", "on_the_relaxed_bare_face": "each element's outermost atom lies at a depth of 0.0 Å for P and 0.4 Å for Zn", "hse06_gap_eV": 2.12, "r2scan_rvv10_gap_without_spin_orbit_coupling_eV": 1.59, "spin_orbit_coupling_included": true, "bare_ionisation_energy_eV": 5.39, "bare_electron_affinity_eV": 3.27}, "film": {"formula": "TiSi2", "space_group": "Cmcm", "lattice_lengths_A": [3.522, 13.501, 3.563], "face": "(010)", "cells_in_the_ending": 1, "outer_planes_before_relaxing": "Ti, Si at 0.6 Å, Si at 2.2 Å, Ti at 2.8 Å", "on_the_relaxed_bare_face": "each element's outermost atom lies at a depth of 0.0 Å for Si and 0.2 Å for Ti", "note": "The lattice lengths are the unstrained crystal's, and the bare levels the strained film's.", "bare_work_function_eV": 3.88}, "fit": "2 cells of TiSi₂(010) on 1 of ZnP₂(001), with [101] along [100], in 25.4 Å² and 48 atoms; the film is strained by +1.1% and −0.1% in the plane and −0.2% along its normal", "values": {"electron_barrier_eV": 1.08, "hole_barrier_eV": 1.04, "work_of_separation_J_per_m2": 1.66, "shortest_distance_across_A": 2.56, "interface_dipole_eV": -0.47}, "standard_errors": {}, "definitions": {"electron_barrier_eV": "The substrate's conduction edge less the Fermi level.", "hole_barrier_eV": "The Fermi level less the substrate's valence edge.", "work_of_separation_J_per_m2": "The energy to part the interface into two relaxed slabs, with the film still strained.", "shortest_distance_across_A": "The shortest distance between an atom of the substrate and one of the film.", "interface_dipole_eV": "How far joining raises the film's levels against the substrate's, from where a common vacuum level puts them."}, "search": ["the learned potential PET-MAD, with D3's dispersion, relaxed 40 placings of 3 pairs of endings, and has a work of separation of 2.01 J/m² for this one", "ZnP₂ ends, before relaxing and in one cell of its face, in ZnP, P₂ at 1.4 Å, ZnP at 2.7 Å", "TiSi₂ ends, before relaxing and in one cell of its face, in Ti, Si at 0.6 Å, Si at 2.2 Å, Ti at 2.8 Å"], "other_endings": ["in the same DFT with TiSi₂ ending in Si₂, Ti at 2.0 Å, Si at 2.6 Å, which ranks 0.30 J/m² behind: electron barrier 0.83 eV, hole barrier 1.30 eV, dipole +1.20 eV and work of separation 1.39 J/m², with a bare work function of 5.29 eV for TiSi₂ and Si–P nearest across (its joined cell's furthest atom, of Si, moved 0.17 Å)", "in the same DFT with TiSi₂ ending in Si, Ti at 0.6 Å, Si₂ at 2.6 Å, which ranks 0.33 J/m² behind: electron barrier 0.73 eV, hole barrier 1.40 eV, dipole +0.17 eV and work of separation 1.25 J/m², with a bare work function of 4.17 eV for TiSi₂ and Si–P nearest across (its joined cell's furthest atom, of Si, moved 0.26 Å)"], "bonding": "shortest distance across 2.56 Å (Ti–P, the film's atom first); contacts within 1.17 times their covalent radii and 0.7 Å of both atoms' shortest: Ti–P 7.9 per nm² at 2.56–2.74 Å, Ti–Zn 7.9 per nm² at 2.59–3.09 Å", "structure": {"cell_A": [[5.037, 0.0, 0.0], [0.0, 5.037, 0.0], [0.0, 0.0, 43.2]], "symbols": "Zn P P P P Zn Zn P P P P Zn Zn P P P P Zn Zn P P P P Zn Si Si Ti Si Si Ti Si Si Ti Si Si Ti Si Si Ti Si Si Ti Si Si Ti Si Si Ti", "substrate_atoms": 24, "positions_from_the_learned_potential_A": [[2.03, 4.4, 7.13], [3.63, 1.01, 6.72], [2.63, 2.39, 8.07], [0.03, 0.04, 8.11], [0.97, 1.59, 9.31], [4.34, 3.27, 9.46], [1.74, 0.68, 11.31], [3.43, 4.04, 11.46], [5.0, 4.94, 12.66], [2.56, 2.42, 12.69], [4.12, 1.52, 13.89], [0.77, 3.2, 14.04], [3.2, 0.77, 15.9], [1.52, 4.12, 16.06], [2.42, 2.56, 17.25], [4.94, 5.0, 17.28], [4.05, 3.42, 18.47], [0.69, 1.73, 18.63], [3.29, 4.32, 20.49], [1.59, 0.98, 20.63], [0.05, 0.04, 21.82], [2.47, 2.6, 21.85], [1.1, 3.68, 23.19], [4.1, 1.64, 23.21], [1.3, 3.91, 36.48], [1.29, 1.39, 36.47], [0.04, 0.13, 34.46], [2.55, 0.13, 33.98], [3.82, 1.39, 32.36], [1.3, 1.39, 31.75], [0.04, 0.14, 29.8], [2.55, 0.13, 29.77], [1.29, 3.9, 27.82], [1.32, 1.36, 27.19], [5.0, 0.22, 25.53], [0.12, 2.75, 25.29], [3.82, 1.39, 36.48], [3.81, 3.91, 36.47], [2.55, 2.65, 34.46], [0.04, 2.65, 33.98], [1.3, 3.91, 32.36], [3.81, 3.91, 31.75], [2.56, 2.65, 29.8], [0.04, 2.65, 29.78], [3.82, 1.4, 27.82], [3.79, 3.94, 27.19], [2.63, 2.57, 25.56], [2.47, 0.03, 25.11]], "relaxed_positions_A": [[2.03, 4.4, 7.13], [3.63, 1.01, 6.72], [2.63, 2.39, 8.07], [0.03, 0.04, 8.11], [0.97, 1.59, 9.31], [4.34, 3.27, 9.46], [1.74, 0.68, 11.31], [3.43, 4.04, 11.46], [5.0, 4.94, 12.66], [2.56, 2.42, 12.69], [4.12, 1.52, 13.89], [0.77, 3.2, 14.04], [3.2, 0.77, 15.9], [1.52, 4.12, 16.06], [2.42, 2.56, 17.25], [4.94, 5.0, 17.28], [4.05, 3.42, 18.48], [0.69, 1.73, 18.63], [3.31, 4.32, 20.49], [1.63, 0.99, 20.63], [0.09, 0.02, 21.82], [2.51, 2.58, 21.88], [1.14, 3.67, 23.21], [4.22, 1.66, 23.18], [1.27, 3.93, 36.59], [1.26, 1.41, 36.57], [0.0, 0.15, 34.56], [2.52, 0.15, 34.09], [3.78, 1.41, 32.46], [1.26, 1.41, 31.85], [0.01, 0.15, 29.88], [2.52, 0.15, 29.85], [1.26, 3.92, 27.88], [1.26, 1.37, 27.23], [4.95, 0.25, 25.49], [0.07, 2.77, 25.35], [3.78, 1.41, 36.59], [3.78, 3.92, 36.57], [2.52, 2.67, 34.56], [0.0, 2.67, 34.09], [1.27, 3.93, 32.46], [3.78, 3.93, 31.85], [2.53, 2.66, 29.87], [0.01, 2.67, 29.86], [3.78, 1.42, 27.89], [3.78, 3.97, 27.25], [2.59, 2.62, 25.63], [2.42, 0.09, 25.14]], "largest_force_eV_per_A": 0.042}, "run_times": ["structure search with the learned potential PET-MAD and D3 (48 atoms): 101 s on 16 vCPUs (AMD EPYC).", "r²SCAN+rVV10 potentials and edges of a bulk crystal in our DFT code (24 atoms): 7 s on 16 vCPUs (AMD EPYC).", "HSE06 band edges of a bulk crystal in our DFT code (24 atoms): 18 s on 60 vCPUs (AMD EPYC).", "r²SCAN+rVV10 relaxation of a slab in our DFT code, 7 runs (24 to 48 atoms): 24 to 72 s each on 16 vCPUs (AMD EPYC, Intel Xeon).", "r²SCAN+rVV10 single point of a slab in our DFT code, 7 runs (24 to 48 atoms): 9 to 45 s each on 16 vCPUs (AMD EPYC, Intel Xeon)."]}